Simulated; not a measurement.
{"film": "amorphous Ga–Zn oxide (Ga:Zn = 5:1)", "defect": "one H in an oxygen vacancy", "series": "Single H atoms in oxygen vacancies in amorphous Ga–Zn oxide (Ga:Zn = 5:1), from site to site", "method": "Plane-wave PAW DFT in our DFT code, at the one k-point (¼, ¼, ¼) and at the film's own fixed lattice. r²SCAN found the structures, with the middle of a smooth cutoff at 330 eV in the searches and then at 540 eV. HSE06, DD-PBE0 and HISS are single points at those structures, at 510 eV. DD-PBE0 has 1/ε∞ = 0.309 of exact exchange, by the film's calculated ε∞, and HISS is a double range-separated hybrid. An even number of electrons was relaxed without spin, and then tested for a lower magnetic state in r²SCAN, but in the hybrids only at saddles with a narrow gap. \"HSE06, relaxed\" is no single point, but has each structure converged again in HSE06. At each charge DFT relaxed starting structures about the site, and for a full shell that stayed there a learned potential proposed more. The lowest form at the site was taken, which needn't be the lowest in the cell. Where hops were searched, it then settled, step by step, into any lower minimum that it reaches with its electrons kept, either over less than 0.2 eV or, if that minimum is no hop away, by a way no higher than its lowest hop. Values are for the settled form unless they say otherwise. Only forms with the H on metal were searched, and a hydroxyl beside trapped electrons may lie lower. Further electrons count as the defect's if a metal within 4.2 Å of the H has a good share of them, so their trap may be a new bond beside it. Some starts at −1 moved metals or an O by 1 to 3 Å to make room for one, and how fast such a form arises is unknown. The learned potential followed up only the first round of those starts, and only where that gave a new or lower form. A hop moves an O or H by over 1.5 Å to another site, or changes what an H is bonded to. It keeps any trapped electrons at every minimum and saddle on its way, and in r²SCAN has a barrier back of at least 0.15 eV. Its barrier is r²SCAN's highest saddle over the start, with no zero-point energy or correction for images. Where it has several, those within 0.1 eV of that one were tested too, and some lower ones, as where its prefactor is large. Its rate adds the waiting time over any of them that lengthens the wait by a quarter or more in some method. An untested one may still be the slowest. A rate is along that one way, and counts no time in any minimum but the start. A hop's end may fall further. A single hop may be undone, so these aren't the activation energies of diffusion. Climbing-image nudged elastic bands (NEBs) ran towards the likeliest neighbouring minima. A saddle was sought at each hump, and any that converged was relaxed down both sides, until saddles, or NEBs with no hump, joined the two ends, or a few rounds had run. The lowest hops found are given, with each sort of end in turn. Rates are from harmonic transition-state theory with quantum modes and no thermal expansion, times Skodje and Truhlar's tunnelling factor for a parabolic barrier. A prefactor is one saddle's rate divided by exp(−barrier/kT), so it includes the zero-point energy, which the barrier leaves out. Every method's rate has r²SCAN's prefactor, in which any other mode within 15 cm⁻¹ of zero counts as 15. The modes are the whole cell's, at the lower cutoff. Structures and charges are r²SCAN's. In, Ga and Zn count as bonded to O within 2.65, 2.35 and 2.5 Å, and to H within 2.45, 2.2 and 2.25. A bond to O is broken or made if it passes that by 0.15 Å on both sides. Coordinates are in Å from the O, the vacant site, the H or the middle of two H.", "film's_making": "The film is modelled by 8 cubic, periodic and stoichiometric cells of 174 atoms, with no surface and no hydrogen of their own. A learned potential cooled each from a melt, at 10 K/ps from 1,900 to 700 K, at no pressure. r²SCAN relaxed the cells to zero pressure, though a cube keeps a shear stress of about 1 GPa, and aged them: it put a vacancy (neutral, and +2) or a proton at each O, or a hydride beside each metal atom, relaxed, undid that and relaxed again, and kept any form that was over 0.04 eV lower with no O–O or metal–metal bond. A wider search can still find lower ones. A sputtered or ALD film isn't made so, and its structure may differ.", "known_errors": "At 34 sites r²SCAN's search was repeated with twice the effort and another seed. Of their 50 lowest barriers, 37 stayed within 0.05 eV. The rest moved by a median of 24%, and three several-fold, mostly as the defect began in another form. At the full cutoff and with opposite finite differences, 12 hops' r²SCAN prefactors moved by 0.08 of a decade (root mean square; 20%), but the harmonic approximation itself wasn't tested. Converged again in cells eight times as large, in r²SCAN at the lower cutoff, 61 barriers moved by 0.10 eV (root mean square; 12% of their mean), and most where the defect rearranges the film widely. Nine more had saddles whose filled level lay over r²SCAN's conduction edge or within 0.3 eV of it, and at least four of those ionised. Even with their electrons kept at the defect, the nine fell by 25% on average (17% in HSE06 at those structures), and two by over 75%. At the same structures, 31 r²SCAN barriers differed in VASP by 0.05 eV (root mean square; 6%). Against the RPA at the same structures, 36 barriers of defects with H were on average 12% lower in r²SCAN, and 7 to 8% in HSE06 and DD-PBE0, while HISS's scattered by 12%. For 24 of bare vacancies, the root mean square difference was 5% in HSE06 and DD-PBE0, 10% in r²SCAN and 14% in HISS.", "lab_check": "We found no measured barrier or rate that is known to be this defect's, so these values are unchecked. Models of films' anneals and transistors' drift that were built on like calculations have missed their tests against measurements.", "cell": {"atoms": "Ga60 Zn12 O102", "side_Å": 12.86, "film's_density_g/cm³": 5.2}, "site": "cell 7, site 93 (Ga3), an O that was chosen at random, apart from its cell's others", "charges": [{"charge": "+1", "start": {"vacant_O_site_in_the_perfect_film,_which_isn't_the_chosen_one": {"its_metals_(and_how_many_O_each_has)": "Ga at 1.78 Å (4 O), Ga at 1.87 Å (5 O), Ga at 2.09 Å (6 O)", "Bader_charge_e": -1.32, "electron's_potential_energy_over_the_mean_at_O_eV": 0.55}, "hydrogen_is": "H on metal", "hydrogen": [{"nearest_O_Å": 2.295, "its_metals": "Ga at 1.58 Å (3 O), Ga at 1.76 Å (4 O)", "Bader_charge_e": -0.48}]}, "search": "90 relaxations at neighbouring places, 62 NEBs and 67 saddles", "ionising": "It can give electrons to the conduction band, as it becomes a hydroxyl. In r²SCAN the lowest such way found has its top 2.26 eV over the start. That is only an upper bound, and has no rate, since the band lies well over its true edge at this k-point.", "hops": [{"hop": "H moves among the metals", "saddles_on_the_way": 1, "H_moves_Å": [2.65], "film's_change": {"furthest_move": "O by 1.80 Å", "move_over_0.5_Å": "6 O, 2 Ga and 1 Zn", "bonds_broken": "1 Ga–O and 3 Zn–O", "bonds_made": "3 Ga–O and 1 Zn–O"}, "saddle": {"its_unstable_mode_moves_most": "H", "hydrogen": [{"nearest_O_Å": 2.144, "its_metals": "Ga at 1.56 Å (3 O)", "Bader_charge_e": -0.42}], "atoms_within_3.5_Å_of_the_moving_H_xyz": "H 0.00 0.00 0.00; Ga 0.08 1.07 1.14; O -1.93 -0.76 -0.54; Ga 1.88 0.61 -1.03; Zn -1.46 -1.30 1.34; O 1.81 1.54 0.63; O 0.63 1.37 -2.11; O 2.32 -1.11 -0.57; O -0.41 0.05 2.61; O -0.84 2.60 1.16; Ga -1.34 -1.94 -1.87; Ga -2.74 0.81 -0.94; O 0.47 -2.15 -2.34; O -0.59 -3.07 1.28", "imaginary_wavenumber_cm⁻¹": 52}, "end": {"hydrogen_is": "H on metal", "hydrogen": [{"nearest_O_Å": 2.532, "its_metals": "Ga at 1.59 Å (3 O), Zn at 1.72 Å (3 O)", "Bader_charge_e": -0.44}]}, "end_over_the_start_eV": {"r²SCAN": -0.47, "HSE06": -0.4, "DD-PBE0": -0.38, "HISS": -0.3, "HSE06, relaxed": -0.41}, "barrier_eV": {"r²SCAN": 0.55, "HSE06": 0.53, "DD-PBE0": 0.52, "HISS": 0.54, "HSE06, relaxed": 0.53}, "barrier's_range_across_methods": {"eV": 0.03, "percent_of_their_mean": 6}, "zero-point_change_eV": -0.03, "rates": {"100 °C": {"prefactor_THz": 49.0, "log10_of_the_rate_per_second": {"r²SCAN": 6.2, "HSE06": 6.6, "DD-PBE0": 6.6, "HISS": 6.4, "HSE06, relaxed": 6.5}, "range_in_decades": 0.4, "H's_rate_over_D's": 1.1}, "250 °C": {"prefactor_THz": 46.0, "log10_of_the_rate_per_second": {"r²SCAN": 8.3, "HSE06": 8.6, "DD-PBE0": 8.6, "HISS": 8.5, "HSE06, relaxed": 8.6}, "range_in_decades": 0.3, "H's_rate_over_D's": 1.1}, "400 °C": {"prefactor_THz": 45.0, "log10_of_the_rate_per_second": {"r²SCAN": 9.5, "HSE06": 9.7, "DD-PBE0": 9.7, "HISS": 9.6, "HSE06, relaxed": 9.7}, "range_in_decades": 0.2, "H's_rate_over_D's": 1.1}}}, {"hop": "H moves among the metals", "saddles_on_the_way": 1, "H_moves_Å": [2.58], "film's_change": {"furthest_move": "O by 1.68 Å", "move_over_0.5_Å": "5 O, 1 Ga and 1 Zn", "bonds_broken": "3 Ga–O and 3 Zn–O", "bonds_made": "4 Ga–O and 2 Zn–O"}, "saddle": {"its_unstable_mode_moves_most": "H", "hydrogen": [{"nearest_O_Å": 2.229, "its_metals": "Ga at 1.66 Å (4 O), Ga at 1.92 Å (4 O)", "Bader_charge_e": -0.44}], "atoms_within_3.5_Å_of_the_moving_H_xyz": "H 0.00 0.00 0.00; Ga -0.37 0.26 -1.60; Ga 1.89 0.38 0.05; O 1.12 -1.12 -1.56; Zn 0.72 -2.14 0.16; O -1.63 1.52 -0.58; O 1.27 2.07 0.18; O 1.86 -0.79 1.43; Ga -0.51 2.50 0.48; O -0.92 -2.60 0.98; O -2.33 -0.07 2.14; O 0.09 1.56 -2.85; O -1.57 -0.38 -2.84; O -0.47 2.36 2.34", "imaginary_wavenumber_cm⁻¹": 97}, "end": {"hydrogen_is": "H on metal", "hydrogen": [{"nearest_O_Å": 2.461, "its_metals": "Ga at 1.62 Å (4 O), Zn at 2.00 Å (4 O)", "Bader_charge_e": -0.45}]}, "end_over_the_start_eV": {"r²SCAN": 0.15, "HSE06": 0.2, "DD-PBE0": 0.18, "HISS": 0.15, "HSE06, relaxed": 0.2}, "barrier_eV": {"r²SCAN": 0.58, "HSE06": 0.62, "DD-PBE0": 0.65, "HISS": 0.72, "HSE06, relaxed": 0.63}, "barrier's_range_across_methods": {"eV": 0.14, "percent_of_their_mean": 23}, "zero-point_change_eV": -0.06, "rates": {"100 °C": {"prefactor_THz": 61.0, "log10_of_the_rate_per_second": {"r²SCAN": 6.0, "HSE06": 5.4, "DD-PBE0": 5.1, "HISS": 4.0, "HSE06, relaxed": 5.3}, "range_in_decades": 2.0, "H's_rate_over_D's": 1.2}, "250 °C": {"prefactor_THz": 45.0, "log10_of_the_rate_per_second": {"r²SCAN": 8.1, "HSE06": 7.7, "DD-PBE0": 7.4, "HISS": 6.7, "HSE06, relaxed": 7.6}, "range_in_decades": 1.4, "H's_rate_over_D's": 1.1}, "400 °C": {"prefactor_THz": 39.0, "log10_of_the_rate_per_second": {"r²SCAN": 9.3, "HSE06": 8.9, "DD-PBE0": 8.7, "HISS": 8.2, "HSE06, relaxed": 8.9}, "range_in_decades": 1.1, "H's_rate_over_D's": 1.1}}}, {"hop": "from H on metal to a hydroxyl", "saddles_on_the_way": 1, "H_moves_Å": [2.07], "film's_change": {"furthest_move": "O by 0.69 Å", "move_over_0.5_Å": "1 O and 1 Ga", "bonds_broken": "2 Ga–O and 1 Zn–O", "bonds_made": "2 Ga–O"}, "saddle": {"its_unstable_mode_moves_most": "H", "hydrogen": [{"nearest_O_Å": 1.27, "next_O_Å": 2.67, "between_those_O_Å": 3.39, "nearest_O's_metals": "Ga at 1.90 Å (4 O), Ga at 1.98 Å (4 O), Zn at 2.10 Å (4 O)", "Bader_charge_e": 0.06}], "atoms_within_3.5_Å_of_the_moving_H_xyz": "H 0.00 0.00 0.00; O -0.73 -0.97 -0.38; Ga 0.62 1.10 1.25; Ga -1.69 0.76 -0.56; Zn -0.60 -1.53 1.63; O 1.45 1.11 -1.94; O 0.50 -0.18 2.64; Ga 2.72 0.41 -0.84; Ga -0.40 -2.25 -1.74; O 2.42 1.38 0.77; O 2.73 -1.30 -0.21; O -1.32 2.13 -1.73; Ga 0.43 2.67 -1.74; O 0.04 2.64 1.99; O -2.76 1.65 0.80; O -3.02 0.22 -1.72", "imaginary_wavenumber_cm⁻¹": 1220}, "end": {"hydrogen_is": "a hydroxyl", "hydrogen": [{"nearest_O_Å": 0.969, "next_O_Å": 2.18, "between_those_O_Å": 3.13, "nearest_O's_metals": "Ga at 1.87 Å (4 O), Zn at 2.02 Å (4 O)", "Bader_charge_e": 0.57}], "trapped_electrons": {"of_the_highest_filled_level": "Ga with 3 O has 20% (and gains 0.68 e), Ga with 3 O has 16% (and gains 0.55 e)", "closest_of_those_metals": "Ga–Ga at 2.51 Å, against 3.30 in the perfect film"}}, "end_over_the_start_eV": {"r²SCAN": -0.03, "HSE06": -0.06, "DD-PBE0": -0.01, "HISS": 0.13, "HSE06, relaxed": -0.06}, "barrier_eV": {"r²SCAN": 1.07, "HSE06": 1.08, "DD-PBE0": 1.14, "HISS": 1.28, "HSE06, relaxed": 1.08}, "barrier's_range_across_methods": {"eV": 0.21, "percent_of_their_mean": 19}, "zero-point_change_eV": -0.1, "rates": {"100 °C": {"prefactor_THz": 860.0, "log10_of_the_rate_per_second": {"r²SCAN": 0.5, "HSE06": 0.4, "DD-PBE0": -0.4, "HISS": -2.4, "HSE06, relaxed": 0.4}, "range_in_decades": 2.8, "H's_rate_over_D's": 4.4}, "250 °C": {"prefactor_THz": 250.0, "log10_of_the_rate_per_second": {"r²SCAN": 4.1, "HSE06": 4.0, "DD-PBE0": 3.5, "HISS": 2.1, "HSE06, relaxed": 4.0}, "range_in_decades": 2.0, "H's_rate_over_D's": 2.5}, "400 °C": {"prefactor_THz": 150.0, "log10_of_the_rate_per_second": {"r²SCAN": 6.2, "HSE06": 6.1, "DD-PBE0": 5.7, "HISS": 4.6, "HSE06, relaxed": 6.1}, "range_in_decades": 1.6, "H's_rate_over_D's": 2.0}}}]}], "note_on_the_runs": "A run of rough relaxations has up to four, with the time of all and the steps of the longest.", "run_times": ["rough r²SCAN relaxations of a search, in our DFT code, 26 runs (174 atoms): 433 to 1,606 s each on 4 vCPUs (AMD EPYC, Intel Xeon).", "rough r²SCAN bands, with their saddles and descents, in our DFT code, 51 runs (174 atoms): 237 to 4,216 s each on 4 vCPUs (AMD EPYC, Intel Xeon).", "rough r²SCAN bands, with their saddles and descents, in our DFT code, 11 runs (174 atoms): 226 to 2,557 s each on 8 vCPUs (AMD EPYC, AMD EPYC 9755, Intel Xeon).", "r²SCAN saddle search and single point, in our DFT code, 4 runs (174 atoms): 16 to 27 s each on one H100.", "single points in HSE06, DD-PBE0, HISS, with the search for lower states, in our DFT code, 6 runs (174 atoms): 38 to 62 s each on one H100.", "HSE06 saddle search and single point, in our DFT code, 3 runs (174 atoms): 28 to 38 s each on one H100.", "r²SCAN relaxation and single point, in our DFT code, 3 runs (174 atoms): 13 s each on one H100.", "HSE06 relaxation and single point, in our DFT code, 3 runs (174 atoms): 22 to 30 s each on one H100.", "the whole cell's rough r²SCAN force constants, by finite differences, in our DFT code, 4 runs (174 atoms): 184 to 249 s each on one H100."]}